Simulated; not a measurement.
{"formula": "CaSbO2At", "space_group": "Cmcm", "property": "orbital make-up of the electronic states", "method": {"name": "r²SCAN, with Löwdin's projections of the states", "program": "our DFT code", "known_error": "In our tests on 61 crystals, our DFT code and VASP agreed within 0.05 eV on a centre and 1 point on a share nine times in ten, but another choice of orbitals often changes a share by 10 to 60% of itself, and typically moves a centre by 0.1 eV, or by 0.3 for an early metal's d and 0.7 for a metal's p."}, "notes": ["Our DFT code projects the states on free atoms' orbitals, made orthogonal by Löwdin's method, and our own script averages over energy, so counts and shares are approximate.", "A shell's centre is the mean energy of the middle 80% of its filled states, over all its element's atoms, and its marks are the means around their 10% and 90% points. Its count includes its share of the bonds, so a formally empty shell has one too.", "What a shell has below the lowest energy that is counted, as in the 2s bands of N, O and F, is left out, so its count can be short.", "Energies are from the valence-band top, and states are counted down to −12 eV, or −17 for Sb 5s. A shell may have gaps between its marks, so its centre is a mean and needn't be a level. Weight in a distant band can pull a mark far out, and the centre too.", "The shares of the highest filled and the lowest empty state are means over any states that are degenerate with them. Those within 0.3 eV can differ, since a flatter band nearby can outweigh that state.", "The rest of the states lies in shells that aren't named, such as most elements' outer s, or in no orbital, as between the atoms. Most metals' empty p shells aren't projected on, so their neighbours' counts and shares take in part of that weight.", "The empty d shell of Ca is projected on for the shares, and not for the counts.", "The d shell of Ca is wide enough to take in part of the neighbours' states, so its weight in the filled states can be too high.", "These states are calculated without spin–orbit coupling, which would split At 6p and Sb 5p.", "The remaining notes are on the crystal's structure and ground state.", "Nearly all the compounds of At from which the hull is built are copies of like elements' compounds, so a missing competing phase is likelier than usual.", "Spin–orbit coupling, left out unless a result names it, is strong in At. In our r²SCAN tests it raised four astatides' formation energies by 0.2 eV per At atom, lowered KAtF₄'s by as much, and narrowed the astatides' gaps by up to 0.9 eV.", "The gap in r²SCAN is typically 20 to 30% too narrow, by our tests.", "With spin–orbit coupling a gap in r²SCAN is usually too narrow, so it needn't be nearer the real one than the gap without."], "structure": {"cell": {"a": 5.716, "b": 13.608, "c": 5.517}, "sites": [["Ca", "4c", 0, 0.0855, 0.25], ["Sb", "4c", 0, 0.4299, 0.25], ["O", "8e", 0.2724, 0, 0], ["At", "4c", 0, 0.7608, 0.25]], "relaxed_in": "r²SCAN", "starting_structure": "a guess, made by putting other elements into another crystal's structure, with its cell estimated from like compounds, by learned potentials and a fit to DFT's volumes"}, "values": {"filled_shells": {"Sb 5s": {"electrons_per_atom": 1.6, "centre_eV": -6.91, "lower_mark_eV": -9.9, "upper_mark_eV": -0.8}, "Sb 5p": {"electrons_per_atom": 1.6, "centre_eV": -4.29, "lower_mark_eV": -6.0, "upper_mark_eV": -1.2}, "O 2p": {"electrons_per_atom": 5.1, "centre_eV": -3.85, "lower_mark_eV": -6.7, "upper_mark_eV": -2.1}, "At 6p": {"electrons_per_atom": 5.6, "centre_eV": -1.75, "lower_mark_eV": -3.5, "upper_mark_eV": -0.5}}, "shares_within_0.3_eV_of_the_valence_band_top_percent": {"At 6p": 82, "O 2p": 7, "Sb 5s": 5, "Sb 5p": 2, "Ca 3d": 2, "the rest": 1}, "shares_within_0.3_eV_of_the_conduction_band_bottom_percent": {"Sb 5p": 52, "Ca 3d": 8, "O 2p": 4, "At 6p": 4, "Sb 5s": 2, "the rest": 30}, "shares_of_the_highest_filled_state_percent": {"At 6p": 94, "Ca 3d": 2, "O 2p": 2, "Sb 5s": 1, "Sb 5p": 1, "the rest": 1}, "shares_of_the_lowest_empty_state_percent": {"Sb 5p": 58, "At 6p": 4, "Ca 3d": 2, "O 2p": 2, "Sb 5s": 1, "the rest": 33}}, "ground_state": {"method": "r²SCAN", "program": "our DFT code", "energy_above_hull_meV_per_atom": 0, "magnetic_order": "none"}, "run_times": {"this_property": ["Our DFT code, r²SCAN single point with density of states, 2 runs (10 atoms, 5×5×5 k-mesh, 1,210-point k-mesh for the density of states): 27 to 30 s each on 16 vCPUs (Intel Xeon).", "Of these, the runs added for the analysis of the shells (methods run: r²SCAN) used 8.0 vCPU-minutes.", "Of these, the runs added for the analysis of the band edges (methods run: r²SCAN) used 7.2 vCPU-minutes.", "A calculation may also rest on runs that weren't added for it."]}}